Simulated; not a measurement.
{"formula": "MgRhCu", "space_group": "Imma", "property": "plasma frequency and Fermi velocity", "method": {"name": "r²SCAN", "program": "The DFT code and BoltzTraP2 26.3.1", "known_error": "In our tests on 28 metals, its plasma frequencies missed the measured ones by 13% in the median and were mostly too high, most of all in the magnets Fe and FeSn, at 1.7 and 2.6 times the measured."}, "notes": ["BoltzTraP2 interpolated the bands from 1000 irreducible k-points. The sums over the Fermi surface are at 300 K, without spin–orbit coupling. The plasma frequency is Drude's, unscreened. All electrons are taken to have one mean free path λ, which isn't calculated. Correlations that make electrons heavier are left out."], "values": {"plasma_frequency_eV": 4.89, "rms_fermi_velocity_1e5_m_per_s": 4.41, "resistivity_times_mean_free_path_1e-16_ohm_m2": 9.78, "lowest_plasma_frequency_eV": 4.07, "highest_plasma_frequency_eV": 5.74, "resistivity_times_mean_free_path_along_best_axis_1e-16_ohm_m2": 7.8, "resistivity_times_mean_free_path_along_worst_axis_1e-16_ohm_m2": 13.1}, "structure": {"cell": {"a": 4.815, "b": 5.297, "c": 6.985}, "sites": [["Mg", "4e", 0, 0.25, 0.6273], ["Rh", "4a", 0, 0, 0], ["Cu", "4c", 0.25, 0.25, 0.25]], "relaxed_in": "r²SCAN", "starting_structure": "a guess, made by putting other elements into a known structure and scaling its cell"}, "ground_state": {"method": "r²SCAN", "program": "dft", "energy_above_hull_meV_per_atom": 86, "magnetic_order": "none"}, "notes_on_the_results": {"notes": ["The plasma frequency is 5.74 eV along b, 4.71 along c and 4.07 along a, with a root mean square of 4.89. On their own k-mesh, these sums have 0.70 states per eV and atom at the Fermi level.", "The resistivity times λ is 7.80 × 10⁻¹⁶ Ω m² along b, 9.77 along c and 13.1 along a, with a harmonic mean of 9.78."]}, "run_times": {"this_property": ["r²SCAN single point with band energies, 3 runs (6 atoms, 8×8×8 k-mesh): from 14 s (bands at 140 k-points) to 25 s (bands at 320 k-points) on 4 vCPUs (AMD EPYC), summing to 62 s.", "r²SCAN single point with band energies, 2 runs (6 atoms, 8×8×8 k-mesh): 7 s (bands at 390 k-points) and 11 s (bands at 1,000 k-points) on 16 vCPUs (AMD EPYC).", "BoltzTraP2, band interpolation and Boltzmann transport, 3 runs (6 atoms, 6 bands): from 8 s (390 irreducible k-points) to 14 s (1,000 irreducible k-points) on 4 vCPUs (AMD EPYC), summing to 31 s.", "Together these used 11 vCPU-minutes."]}}